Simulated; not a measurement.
{"formula": "AlNb3(AsO4)6", "space_group": "R3", "property": "Bader charges", "method": {"name": "r²SCAN, with Bader's analysis of the density", "program": "our DFT code", "known_error": "In our tests on over 100 crystals, our DFT code's and VASP's mean charges of an element differed by 0.01 e in the median, and by about 0.3 e at most, in perchlorates, where our DFT code's match a calculation with all the electrons."}, "notes": ["Sites are numbered by element in the order of the structure's list, and are given only where an element's atoms differ by 0.05 e or more.", "A Bader charge is not an oxidation state: in a salt it's usually smaller, and in an alloy it also counts how the atoms share the space.", "Our own script averages the atoms' charges, and gives any maximum of the density on a bond between two like atoms of a non-metal or metalloid to those atoms.", "The remaining notes are on the crystal's structure and ground state.", "In a wide-gap oxide of Ti, V, Nb, Ta, Mo or W, the gap in r²SCAN is typically 0 to 15% below the measured edge of absorption, by our tests."], "structure": {"cell": {"a": 8.75, "c": 23.016}, "sites": [["Al", "3a", 0, 0, 0.0011], ["Nb", "3a", 0, 0, 0.2171], ["Nb", "3a", 0, 0, 0.4968], ["Nb", "3a", 0, 0, 0.7113], ["As", "9b", 0.0091, 0.735, 0.1013], ["As", "9b", 0.0161, 0.2951, 0.6078], ["O", "9b", 0.0208, 0.1943, 0.5457], ["O", "9b", 0.0692, 0.8537, 0.7556], ["O", "9b", 0.0882, 0.8837, 0.0491], ["O", "9b", 0.1579, 0.4773, 0.9317], ["O", "9b", 0.1548, 0.6665, 0.1128], ["O", "9b", 0.1608, 0.6834, 0.8323], ["O", "9b", 0.196, 0.4608, 0.3264], ["O", "9b", 0.2035, 0.0834, 0.9541]], "relaxed_in": "r²SCAN", "starting_structure": "a guess, made by putting other elements into another crystal's structure, and relaxing or resizing it with learned potentials"}, "values": {"mean_charges_e": {"Al": 2.63, "Nb": 3.01, "As": 2.94, "O": -1.22}, "charges_of_unlike_sites_e": {"O1": -1.21, "O2": -1.19, "O3": -1.29, "O4": -1.18, "O5": -1.19, "O6": -1.21, "O7": -1.2, "O8": -1.28}, "mean_basin_volumes_Å3": {"Al": 3.2, "Nb": 8.8, "As": 7.7, "O": 16.5}}, "ground_state": {"method": "r²SCAN", "program": "our DFT code", "energy_above_hull_meV_per_atom": 0, "magnetic_order": "none"}, "notes_on_the_results": {"notes": ["The basins leave out 7% of the cell, where the density is under 0.001 electrons per bohr³."]}, "run_times": {"this_property": ["Our DFT code, r²SCAN single point with Bader charges (34 atoms, 98 k-points): 29 s on 16 vCPUs (AMD EPYC)."]}}